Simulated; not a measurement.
{"reaction": "WF6 + HCOOH → W(HCOO)F5 + HF", "what": "Protolysis in the gas: the HCOO of HCOOH takes the place of F on W, and that leaves with its H.", "abbreviations": {"HCOO": "formate"}, "about": "One reaction of two uncharged molecules in the gas. The first is a precursor for atomic layer or chemical vapour deposition, a fragment of one or the product of its earlier exchanges, and the other a co-reactant, etchant, by-product or radical that it may meet. Such reactions run where doses overlap, and are only analogues of those on a surface. The reaction was listed by rule, so the same pair may react faster in another way, and its molecules may never have been made. Each is taken as a monomer, though some, such as BH3 and many of Al's, dimerise. Formulas show which atoms are joined, and no multiple bonds.", "method": {"program": "PySCF 2.15.1, in Gaussian basis sets with density fitting. Elements beyond Kr have scalar-relativistic core potentials, and lighter ones no relativity.", "search": "The learned potential OrbMol-v2 searched each molecule's shapes, conformers and spins. It sought the path from random guesses with the bonds half made, and by drawing the free molecules together, and followed each saddle down on both sides. Isomers of one complex are taken to interconvert freely.", "structures": "The lowest few forms of each molecule and the lowest path's saddles were relaxed in ωB97X-D3(BJ), in def2-TZVP with def2-SVP on C and H. So were that path's intermediates, and the reactants' complex and the deepest one where the potential binds them by over 34 kJ/mol, in one whole spin. That functional also gave the harmonic vibrations (by finite differences), the dipoles, the Mayer bond orders and the Hirshfeld charges, whose free atoms are spherical, spin-restricted Hartree–Fock ones. A structure that is marked as repeated is ωB97X-V's instead, as are its vibrations.", "energies": "Single points on those structures in def2-TZVPD, with no counterpoise correction. ωB97M-V is the main method, and each molecule has the spin that is lowest in it. Open shells are unrestricted, and so is a singlet saddle, pair's complex or molecule with a partly filled d shell, where ωB97X-D3(BJ) finds that lower. Those states were tested for stability only in that functional, from which the others start. The d⁰ molecules of Cr, Ru and Os were tested too, unless a doubt says otherwise, but are taken as open shells only where all four functionals prefer that by 8 kJ/mol or more, since exact exchange favours it. Other singlet molecules are restricted and untested. r²SCAN has no exact exchange, and usually puts barriers too low. Spin–orbit coupling is left out, but for the levels of free O, OH and halogen atoms, which are from separate first-order PBE0 runs in our DFT code.", "CCSD(T)": "On restricted Hartree–Fock orbitals with a frozen core, in def2-TZVPP, plus MP2's change on going to def2-QZVPP. It isn't extrapolated to a complete basis. Transition metals' outer s and p shells, and the d shells of Ga to Br and In to I, are correlated in these valence bases with no counterpoise correction, which overbinds their saddles and complexes (by up to 26 kJ/mol, or 39%, in a few tests in MP2).", "thermal_terms": "Ideal gases at 1 bar, of rigid rotors with unscaled harmonic vibrations, each in one conformer. The entropy of modes under about 100 cm⁻¹ is damped by Grimme's formula. All the methods share these terms.", "rates": "Transition-state theory from the free reactants over each saddle, with Eckart's tunnelling. That is in series with their meeting, as hard spheres 5 Å across, and with the products' parting, by detailed balance with such a meeting (or for a single product, with its falling apart at kT/h). They're forward rates, in the limit of high pressure, with any complex in a steady state. An error of 10 kJ/mol changes one eightfold at 300 °C. The shared entropies' error can be tenfold too, and isn't in the spread."}, "known_errors": ["Against measurements on small molecules, ωB97M-V missed three of our five marks. Its reaction enthalpies are off by 7 kJ/mol on average (8%) in 27 cases with no transition metal, which passed, and by 20 (24%) in 14 with one, which missed. Its 16 rates of abstraction are off threefold on average, which passed. Its 12 other rates are off twentyfold, and their changes between like cases by 106%, which missed. The worst are its only two of transition metals: Ti(NMe2)4 with NH3 is ten million times too slow, for no known reason, and Fe(CO)4 with H2, which changes spin, 20,000 times too fast. Its 20 activation energies are off by 7 kJ/mol (42%), which missed. In that order CCSD(T), which lacks that Ti case, is off by 6%, 16%, elevenfold, eightfold and 21%. Four more cases have no calculated rate. Nearly all the rates are of silanes and germanes, and none is of Mo, W, Ru, Rh or Ir, nor of an exchange between centres, a silylation, an addition to an oxo or a transfer of O.", "In 47 random cases with a rate, most of them small, a separate search from other random starts gave one over ten times higher in 1 (2%), by 300,000 times, and over ten times lower in 2.", "DFT refines only the potential's lowest saddle for a stage, unless that fails. "], "molecules": {"WF6": {"spin": "singlet", "reacting_bonds": ["W–F 1.84 Å, order 1.09"], "charges_e": ["W +0.99"], "dipole_D": 0.0, "symmetry_number": 24}, "HCOOH": {"spin": "singlet", "reacting_bonds": ["H–O 0.97 Å, order 0.95"], "dipole_D": 1.52, "symmetry_number": 1}, "W(HCOO)F5": {"spin": "singlet", "reacting_bonds": ["W–O 1.87 Å, order 1.08; summed over that group's 2 donor atoms, 1.13"], "charges_e": ["W +0.97"], "dipole_D": 2.67, "symmetry_number": 1}, "HF": {"spin": "singlet", "reacting_bonds": ["H–F 0.93 Å, order 0.97"], "dipole_D": 1.9, "symmetry_number": 1}}, "reaction_enthalpy_at_298_K_kJ_mol": {"ωB97M-V": 50.7, "PW6B95-D3(BJ)": 46.4, "PBE0-D3(BJ)": 48.0, "r²SCAN-D4": 52.2, "CCSD(T)": 40.6, "range": "11.6 kJ/mol, 24% of their mean size", "signs": "agree"}, "of_which_zero_point_kJ_mol": -9.2, "reaction_entropy_at_298_K_J_mol_K": 4.8, "ωB97M-V_reaction_free_energy_at_1_bar_kJ_mol": {"100 °C": 49.6, "200 °C": 49.9, "300 °C": 50.1, "400 °C": 50.3}, "paths": [{"whole_spin": "singlet", "tries": 192, "path": "The lowest found. A lower one may exist.", "stages": [{"repeated": "So it was repeated in ωB97X-V, which gave any structure and vibrations here.", "saddle_between": "the reactants' complex and the products' complex, by descents in DFT", "imaginary_mode_cm-1": "102i", "enthalpy_over_the_free_reactants_at_298_K_kJ_mol": {"ωB97M-V": 58.4, "PW6B95-D3(BJ)": 55.8, "PBE0-D3(BJ)": 57.6, "r²SCAN-D4": 53.0, "CCSD(T)": 54.0, "range": "5.4 kJ/mol, 10% of their mean size", "signs": "agree"}, "of_which_zero_point_kJ_mol": 2.6, "entropy_at_298_K_J_mol_K": -157.4, "parting": ["W–F 2.71 Å, order 0.17", "H–O 1.61 Å, order 0.13"], "forming": ["W–O 1.93 Å, order 0.92; summed over that group's 2 donor atoms, 0.96", "H–F 0.97 Å, order 0.86"], "charge_on_the_first_reactants_atoms_e": -0.08, "structure_Å": "W 0.00 0.00 0.00; F 1.81 -0.35 0.09; F 0.19 -1.06 -1.49; F -1.58 0.43 0.86; F 0.63 1.33 1.11; F -2.28 -0.99 -1.07; F -0.37 1.29 -1.23; O -0.22 -1.61 1.04; C -1.19 -2.41 1.47; H -0.89 -2.98 2.37; O -2.27 -2.52 0.95; H -2.49 -1.62 -0.36"}]}], "rates": {"°C": [100, 200, 300, 400], "log10_rate_constant_cm3_per_molecule_and_s": {"ωB97M-V": [-22.9, -21.0, -19.7, -18.8], "PW6B95-D3(BJ)": [-22.5, -20.7, -19.5, -18.6], "PBE0-D3(BJ)": [-22.7, -20.9, -19.7, -18.8], "r²SCAN-D4": [-22.1, -20.4, -19.3, -18.4], "CCSD(T)": [-22.2, -20.5, -19.3, -18.5], "range": [0.8, 0.6, 0.4, 0.4]}, "ωB97M-V_log10_chance_per_collision": [-13.4, -11.6, -10.4, -9.5], "ωB97M-V_limited_at_300_°C_by": "a saddle", "ωB97M-V_tunnelling_factor_at_the_highest_saddle": [1.0, 1.0, 1.0, 1.0]}, "run_times": ["search over shapes, conformers and spins, with the learned potential OrbMol-v2, 4 runs (2 to 10 atoms): 12 to 39 s each on 4 vCPUs (AMD EPYC, Intel Xeon).", "ωB97X-D3(BJ) relaxations and vibrations, and single points in four functionals, in PySCF, 2 runs (7 to 10 atoms): 278 to 1,391 s each on 8 vCPUs (AMD EPYC).", "ωB97X-D3(BJ) relaxations and vibrations, and single points in four functionals, in PySCF, 2 runs (2 to 5 atoms): 10 to 63 s each on 4 vCPUs (AMD EPYC).", "search for a reaction's path, with the learned potential OrbMol-v2, 2 runs (12 atoms): 220 to 736 s each on 16 vCPUs (Intel Xeon).", "ωB97X-D3(BJ) saddle search and vibrations, and single points in four functionals, in PySCF (12 atoms): 4,087 s on 16 vCPUs (Intel Xeon).", "ωB97X-V saddle search and vibrations, and single points in four functionals, in PySCF (12 atoms): 2,432 s on 32 vCPUs (AMD EPYC).", "CCSD(T) in a triple-zeta basis, and MP2 in that and a quadruple-zeta one, in PySCF (12 atoms): 3,578 s on 32 vCPUs (Intel Xeon).", "CCSD(T) in a triple-zeta basis, and MP2 in that and a quadruple-zeta one, in PySCF, 2 runs (7 to 10 atoms): 630 to 1,974 s each on 16 vCPUs (AMD EPYC, Intel Xeon).", "CCSD(T) in a triple-zeta basis, and MP2 in that and a quadruple-zeta one, in PySCF, 2 runs (2 to 5 atoms): 4 to 26 s each on 4 vCPUs (AMD EPYC)."]}